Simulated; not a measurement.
{"series": "Adsorption of NO on rutile TiO₂(110)", "what_changes": "how the surface is ended", "about": "These values are gathered from the members' own records, and the series may have further members that aren't given here. A pair of members is compared in the methods that have both. The methods disagree on it if two put it in opposite orders, each by more than any stated margin, and it's otherwise too close to tell if one is within that margin. Signs are counted likewise. A percentage is null where the mean size is within the margin. Agreement between methods doesn't show that they're right.", "quantities": [{"quantity": "adsorption energy, in eV", "methods_and_checks": ["Plane-wave PAW DFT, with one adsorbate in a periodic slab's cell. A learned potential proposed the poses, r²SCAN+rVV10 relaxed the best, and the other functionals took its lowest structure, which they relaxed again on metals and left as it was elsewhere, so another form may be lower in them. Each value is for the lowest structure found in which the adsorbate stays whole, counted from the clean slab and the free adsorbate, and is negative for binding. A member that reacted in every start, or in effect in its lowest structure, is missing. Reactions weren't searched for and no barrier was calculated, so a member with no remark on a lower product may be only metastable too. Members can also differ in their cell, as each one's coverage shows, and unlike surfaces in their slab's thickness and in how fully they're ended."], "members": [{"member": "bare rutile TiO₂(110)", "note": "0.9 per nm²; N bonded to the surface's Ti at 2.45 Å; its class is unchecked against measurements", "r²SCAN+rVV10": -0.55, "rev-vdW-DF2": -0.49, "RPBE-D3": -0.38, "HSE06-D3": -0.47, "ωB97M-V": -0.49}, {"member": "chlorinated rutile TiO₂(110), with 2.6 terminal Cl and 2.6 bridging Cl per nm²", "note": "0.9 per nm²; N bonded to the surface's Ti at 2.40 Å; its class is unchecked against measurements", "r²SCAN+rVV10": -0.56, "rev-vdW-DF2": -0.5, "RPBE-D3": -0.34, "HSE06-D3": -0.44, "ωB97M-V": -0.44}, {"member": "fluorinated rutile TiO₂(110), with 5.2 terminal F and 5.2 bridging F per nm²", "note": "0.9 per nm²; no bond to the surface; counted from a metastable form of the clean slab; its class is unchecked against measurements; its own record has a doubt", "r²SCAN+rVV10": -0.46, "rev-vdW-DF2": -0.52, "RPBE-D3": -0.45, "HSE06-D3": -0.15}], "agreement": {"margin": 0.05, "all methods": {"on_each_member's_sign": {"agree": 3, "disagree": 0}, "on_each_pair's_order": {"agree": 0, "disagree": 2, "too_close_to_tell": 1}}, "rev-vdW-DF2 against r²SCAN+rVV10": {"on_each_member's_sign": {"agree": 3, "disagree": 0}, "on_each_pair's_order": {"agree": 0, "disagree": 0, "too_close_to_tell": 3}, "mean_difference": 0.02, "mean_absolute_difference_as_percent_of_the_mean_size": 11.5, "mean_absolute_difference_in_changes_between_members_as_percent_of_their_mean_size": 120.0}, "RPBE-D3 against r²SCAN+rVV10": {"on_each_member's_sign": {"agree": 3, "disagree": 0}, "on_each_pair's_order": {"agree": 0, "disagree": 2, "too_close_to_tell": 1}, "mean_difference": 0.133, "mean_absolute_difference_as_percent_of_the_mean_size": 25.5, "mean_absolute_difference_in_changes_between_members_as_percent_of_their_mean_size": 210.0}, "HSE06-D3 against r²SCAN+rVV10": {"on_each_member's_sign": {"agree": 3, "disagree": 0}, "on_each_pair's_order": {"agree": 2, "disagree": 0, "too_close_to_tell": 1}, "mean_difference": 0.17, "mean_absolute_difference_as_percent_of_the_mean_size": 32.5, "mean_absolute_difference_in_changes_between_members_as_percent_of_their_mean_size": 230.0}, "ωB97M-V against r²SCAN+rVV10": {"on_each_member's_sign": {"agree": 2, "disagree": 0}, "on_each_pair's_order": {"agree": 0, "disagree": 0, "too_close_to_tell": 1}, "mean_difference": 0.09, "mean_absolute_difference_as_percent_of_the_mean_size": 16.2, "mean_absolute_difference_in_changes_between_members_as_percent_of_their_mean_size": null}}}]}